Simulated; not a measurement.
{"formula": "Ca3Au2Sn3", "space_group": "Cmcm", "property": "Bader charges", "method": {"name": "r²SCAN, with Bader's analysis of the density", "program": "our DFT code", "known_error": "In our tests on over 100 crystals, our DFT code's and VASP's mean charges of an element differed by 0.01 e in the median, and by about 0.3 e at most, in perchlorates, where our DFT code's match a calculation with all the electrons."}, "notes": ["Sites are numbered by element in the order of the structure's list, and are given only where an element's atoms differ by 0.05 e or more.", "A Bader charge is not an oxidation state: in a salt it's usually smaller, and in an alloy it also counts how the atoms share the space.", "Our own script averages the atoms' charges, and gives any maximum of the density on a bond between two like atoms of a non-metal or metalloid to those atoms.", "Electrons between the atoms, as in an electride, count as an atom's unless the density has a maximum there.", "The values leave out spin–orbit coupling."], "structure": {"cell": {"a": 4.663, "b": 11.174, "c": 15.696}, "sites": [["Ca", "4c", 0, 0.1407, 0.25], ["Ca", "8f", 0, 0.4128, 0.1114], ["Au", "8f", 0, 0.2969, 0.6066], ["Sn", "4c", 0, 0.8483, 0.25], ["Sn", "8f", 0, 0.1212, 0.0355]], "relaxed_in": "r²SCAN", "starting_structure": "a guess, made by putting other elements into a known structure and scaling its cell"}, "values": {"mean_charges_e": {"Ca": 1.4, "Au": -1.32, "Sn": -0.52}, "charges_of_unlike_sites_e": {"Sn1": -1.08, "Sn2": -0.24}, "mean_basin_volumes_Å3": {"Ca": 15.0, "Au": 31.2, "Sn": 32.3}}, "ground_state": {"method": "r²SCAN", "program": "our DFT code", "energy_above_hull_meV_per_atom": 17, "magnetic_order": "none"}, "run_times": {"this_property": ["Our DFT code, r²SCAN single point with Bader charges (16 atoms, 288 k-points): 25 s on 16 vCPUs (Intel Xeon)."]}}